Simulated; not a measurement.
{"formula": "LiAu(IO3)4", "space_group": "P-1", "property": "band gap", "method": {"name": "HSE06, without phonons or spin–orbit coupling, but for the values that name the coupling", "program": "dft", "known_error": "In our tests on 150 semiconductors to which it gave 1 to 4 eV, HSE06 missed the measured gap by 0.3 eV on average, and was up to about 1 eV too narrow in ionic ones."}, "notes": ["HSE06's band edges were sought on its k-mesh, at points where the ground state's bands lie at or near their edges, and where its own levels pointed to a narrower gap. So a place that symmetry doesn't fix is usually taken from those bands, and is only rough.", "The change that spin–orbit coupling makes to the gap is from HSE06 made self-consistent with it.", "Coordinates of k are in the reciprocal axes of the conventional cell."], "caution": "The crystal's structure or ground state is in some doubt; see the notes after the results.", "values": {"band_gap_eV": 3.1, "gap_type": "indirect", "valence_top_at": "zone-boundary point k = (0, 0.5, 0)", "conduction_bottom_at": "Γ", "least_direct_gap_eV": 3.21, "least_direct_gap_at": "near k = (0, 0.31, 0)", "band_gap_with_spin_orbit_eV": 3.15, "least_direct_gap_with_spin_orbit_eV": 3.26}, "structure": {"cell": {"a": 4.809, "b": 6.595, "c": 8.452, "alpha": 96.98, "beta": 87.92, "gamma": 86.04}, "sites": [["Li", "1a", 0, 0, 0], ["Au", "1c", 0, 0.5, 0], ["I", "2i", 0.0018, 0.3135, 0.3396], ["I", "2i", 0.4801, 0.1827, 0.7515], ["O", "2i", 0.1345, 0.2748, 0.1225], ["O", "2i", 0.1858, 0.0354, 0.7817], ["O", "2i", 0.3029, 0.4481, 0.8278], ["O", "2i", 0.2805, 1.1477, 0.403], ["O", "2i", 0.1599, 0.5582, 0.3831], ["O", "2i", 0.3334, 0.8418, 0.0744]], "relaxed_in": "r²SCAN+rVV10", "starting_structure": "a guess, made by putting other elements into another crystal's structure, and relaxing or resizing it with learned potentials"}, "ground_state": {"method": "r²SCAN+rVV10", "program": "dft", "energy_above_hull_meV_per_atom": 0, "band_gap_eV": 2.05, "band_gap_with_spin_orbit_eV": 2.08, "magnetic_order": "none"}, "notes_on_the_results": {"notes": ["The remaining notes are on the crystal's structure and ground state.", "The crystal's relaxation moved far from the starting structure.", "The crystal's strongest bonds, judged by their lengths, formed layers before its relaxation, and now form a three-dimensional network."]}, "run_times": {"this_property": ["HSE06 single point with band energies, 2 runs (18 atoms): 17 s (18 k-points, bands at 2 k-points) and 18 s (40 k-points, bands at 5 k-points) on 16 vCPUs.", "HSE06+SOC single point with band energies (18 atoms, 18 k-points, bands at 2 k-points): 1.9 min on 32 vCPUs (Intel Xeon).", "Together these used 69 vCPU-minutes."]}}